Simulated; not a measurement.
{"series": "Adsorption of the chlorosilanes on α-cristobalite SiO₂(101) with 4.9 Si–CH₃ per nm², beyond DFT", "what_changes": "the number of Cl", "about": "These values are gathered from the members' own records, and the series may have further members that aren't given here. A pair of members is compared in the methods that have both. The methods disagree on it if two put it in opposite orders, each by more than any stated margin, and it's otherwise too close to tell if one is within that margin. Signs are counted likewise. A percentage is null where the mean size is within the margin. Agreement between methods doesn't show that they're right.", "quantities": [{"quantity": "adsorption energy, in eV", "methods_and_checks": ["Plane-wave PAW DFT, with one adsorbate in a periodic slab's cell. A learned potential proposed the poses, r²SCAN+rVV10 relaxed the best, and the other functionals took its lowest structure, which they relaxed again on metals and left as it was elsewhere, so another form may be lower in them. Each value is for the lowest structure found in which the adsorbate stays whole, counted from the clean slab and the free adsorbate, and is negative for binding. A member that reacted in every start, or in effect in its lowest structure, is missing. Reactions weren't searched for and no barrier was calculated, so a member with no remark on a lower product may be only metastable too. Members can also differ in their cell, as each one's coverage shows, and unlike surfaces in their slab's thickness and in how fully they're ended. The methods beyond DFT are single points on r²SCAN+rVV10's structures. The RPA takes the whole slab and PBEsol's orbitals, and rSE adds renormalised single excitations. A CCSD(T)-corrected value is RPA+rSE's on the slab, or failing that r²SCAN+rVV10's, plus CCSD(T)'s difference from it on a capped cluster."], "members": [{"member": "SiH4", "note": "0.6 per nm²; no bond to the surface; in r²SCAN+rVV10 its class is unchecked against measurements; in CCSD(T) its class is unchecked against measurements", "CCSD(T)-corrected": -0.15, "RPA+rSE": -0.16, "RPA": -0.1, "r²SCAN+rVV10": -0.16, "rev-vdW-DF2": -0.15, "RPBE-D3": -0.19, "HSE06-D3": -0.22, "ωB97M-V": -0.2}, {"member": "SiCl4", "note": "0.6 per nm²; no bond to the surface; in r²SCAN+rVV10 its class is unchecked against measurements; in CCSD(T) its class is unchecked against measurements", "CCSD(T)-corrected": -0.27, "RPA+rSE": -0.29, "RPA": -0.19, "r²SCAN+rVV10": -0.29, "rev-vdW-DF2": -0.25, "RPBE-D3": -0.31, "HSE06-D3": -0.37, "ωB97M-V": -0.35}], "agreement": {"margin": 0.05, "all methods": {"on_each_member's_sign": {"agree": 2, "disagree": 0}, "on_each_pair's_order": {"agree": 1, "disagree": 0}}, "RPA+rSE against CCSD(T)-corrected": {"on_each_member's_sign": {"agree": 2, "disagree": 0}, "on_each_pair's_order": {"agree": 1, "disagree": 0}, "mean_difference": -0.015, "mean_absolute_difference_as_percent_of_the_mean_size": 7.1, "mean_absolute_difference_in_changes_between_members_as_percent_of_their_mean_size": 8.3}, "RPA against CCSD(T)-corrected": {"on_each_member's_sign": {"agree": 2, "disagree": 0}, "on_each_pair's_order": {"agree": 1, "disagree": 0}, "mean_difference": 0.065, "mean_absolute_difference_as_percent_of_the_mean_size": 31.0, "mean_absolute_difference_in_changes_between_members_as_percent_of_their_mean_size": 25.0}, "r²SCAN+rVV10 against CCSD(T)-corrected": {"on_each_member's_sign": {"agree": 2, "disagree": 0}, "on_each_pair's_order": {"agree": 1, "disagree": 0}, "mean_difference": -0.015, "mean_absolute_difference_as_percent_of_the_mean_size": 7.1, "mean_absolute_difference_in_changes_between_members_as_percent_of_their_mean_size": 8.3}, "rev-vdW-DF2 against CCSD(T)-corrected": {"on_each_member's_sign": {"agree": 2, "disagree": 0}, "on_each_pair's_order": {"agree": 1, "disagree": 0}, "mean_difference": 0.01, "mean_absolute_difference_as_percent_of_the_mean_size": 4.8, "mean_absolute_difference_in_changes_between_members_as_percent_of_their_mean_size": 16.7}, "RPBE-D3 against CCSD(T)-corrected": {"on_each_member's_sign": {"agree": 2, "disagree": 0}, "on_each_pair's_order": {"agree": 1, "disagree": 0}, "mean_difference": -0.04, "mean_absolute_difference_as_percent_of_the_mean_size": 19.0, "mean_absolute_difference_in_changes_between_members_as_percent_of_their_mean_size": 0.0}, "HSE06-D3 against CCSD(T)-corrected": {"on_each_member's_sign": {"agree": 2, "disagree": 0}, "on_each_pair's_order": {"agree": 1, "disagree": 0}, "mean_difference": -0.085, "mean_absolute_difference_as_percent_of_the_mean_size": 40.5, "mean_absolute_difference_in_changes_between_members_as_percent_of_their_mean_size": 25.0}, "ωB97M-V against CCSD(T)-corrected": {"on_each_member's_sign": {"agree": 2, "disagree": 0}, "on_each_pair's_order": {"agree": 1, "disagree": 0}, "mean_difference": -0.065, "mean_absolute_difference_as_percent_of_the_mean_size": 31.0, "mean_absolute_difference_in_changes_between_members_as_percent_of_their_mean_size": 25.0}}}]}